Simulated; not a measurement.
{"formula": "Mn2S3", "space_group": "P-31c", "property": "magnetic ground state among collinear orders", "method": {"name": "r²SCAN", "program": "dft", "known_error": "On metals of V to Ni other than oxides and halides in our tests, it told rightly whether a magnet has a net moment or is an antiferromagnet in 82 of 96, made strong magnets' net moments 14% too large on average, and gave moments to 13 of 22 that have no magnetic order. Its competing phases and elements may have used any of our builds. Put on one zero, their energies agreed within 0.13 meV per atom in nine of ten, but about one magnetic run in fifty ended in another state."}, "notes": ["The moments are spins alone, and a site's is that within a sphere whose radius is about 0.4 of its atom's shortest bond.", "A label such as Mn1 counts that element's sites, in the structure's order.", "Plain r²SCAN's moments in the antiferromagnetic metals that we tested were about right where the measured ones are large, but 1 to 2 μB too high where those are about 2 μB or less. Plain r²SCAN also gives moments, small or large, to many metals that have no magnetic order.", "Without a U, r²SCAN can turn an insulating sulfide or selenide with moments into a metal, as r²SCAN did GaV₄S₈ in our tests, though most such metals had no gap in HSE06 either.", "r²SCAN's large moments on Mn made several metals' volumes over 5% too large in our tests."], "caution": "Some of these results are doubtful; see the notes after them.", "values": {"magnetic_order": "antiferromagnetic", "kind_of_order_is_decided_in_this_method": true, "net_moment_μB_per_formula_unit": 0.0, "site_moments_μB": {"Mn1": [3.83, -3.83], "Mn2": [4.04, -4.04], "Mn3": [3.28, -3.28]}, "list_of_orders": [{"order": "parallel spins", "energy_meV_per_magnetic_atom": 0}, {"order": "the ground state's order (spins opposed in all of the Mn2–Mn3 pairs at 3.05 Å, 2/3 of the Mn1–Mn3 pairs at 3.51 Å, 1/3 of the Mn2–Mn3 pairs at 4.47 Å, 1/3 of the Mn1–Mn2 pairs at 4.56 Å and none of the Mn1–Mn1 pairs at 5.82 Å)", "energy_meV_per_magnetic_atom": 9.4}, {"order": "spins opposed in all of the Mn2–Mn3 pairs at 3.05 Å, none of the Mn1–Mn3 pairs at 3.51 Å, all of the Mn2–Mn3 pairs at 4.47 Å, all of the Mn1–Mn2 pairs at 4.56 Å and none of the Mn1–Mn1 pairs at 5.82 Å", "energy_meV_per_magnetic_atom": 18.5}]}, "structure": {"cell": {"a": 6.011, "c": 11.734}, "sites": [["Mn", "2b", 0, 0, 0], ["Mn", "2c", "1/3", "2/3", 0.25], ["Mn", "4f", "1/3", "2/3", 0.5065], ["S", "12i", 0.0105, 0.3474, 0.1144]], "relaxed_in": "r²SCAN", "starting_structure": "a guess, made by putting other elements into another crystal's structure, and relaxing or resizing it with learned potentials"}, "ground_state": {"method": "r²SCAN", "program": "dft", "energy_above_hull_meV_per_atom": 41}, "notes_on_the_results": {"notes": ["By their coarse meshes of k-points, the list's energies can be several meV off.", "Spins are opposed in all of the Mn2–Mn3 pairs at 3.01 Å and in 2/3 of the Mn1–Mn3 pairs at 3.47 Å.", "This is the lowest state found from 12 collinear starts. The list's distances and energies, per Mn, are from rougher runs with fewer k-points, on the structure relaxed from parallel spins. With the two compared states relaxed and with the full k-points, this state lies 10.9 meV per Mn below parallel spins. The list leaves out further states, from +18.7 up.", "In its magnetic order, a distortion strains the crystal by up to 0.8% and shifts atoms by up to 0.05 Å, which is averaged out in the structure that is given. Before that averaging, Mn1 has 6 S (2 at 2.42, 2 at 2.45 and 2 at 2.49 Å); Mn3 has 6 S at 2.36 to 2.42 Å; Mn2 has 6 S (2 at 2.48, 2 at 2.51 and 2 at 2.52 Å)."]}}